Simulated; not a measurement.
{"title": "C dissolved in RuTi, between its sites and at its vacancies", "series": ["C in intermetallic compounds, at vacancies", "C in intermetallic compounds, between the sites", "Light impurities in RuTi, at Ru vacancies", "Light impurities in RuTi, at Ti vacancies", "Light impurities in RuTi, between the sites"], "method": "Plane-wave PAW DFT in VASP 6.6.1, in a neutral periodic cell of the ideal crystal, of fixed size, with no spin–orbit coupling. The supercells have no spin, though PBEsol tested the guest's main structures for a moment. The learned potentials PET-OMat-S 1.0 and PET-MAD-S 1.6 proposed structures and shaped the optimiser's steps, and give none of the values. r²SCAN relaxed them with quicker settings: a coarse 2×2×2 k-mesh, a smearing of 0.2 eV, a cutoff of 400 eV, and softer PAW datasets, some with fewer semicore shells. Those also gave the guest's force constants, by central differences with the host held still. Its final energies are single points at 500 eV, with the recommended or harder datasets, on a 5×5×5 mesh in the coarse mesh's density (Harris's energy), extrapolated from a smearing of 0.1 eV to none. For those each structure was given any symmetry that it had within 0.1 Å, and stretched to those datasets' lattice, which was relaxed at 800 eV. r²SCAN+rVV10, PBEsol and RPBE gave single points at those structures on the coarse mesh, stretched to each one's own lattice (for r²SCAN+rVV10 only to first order, by the pressure), and take r²SCAN's correction for the mesh and its force constants. Each relaxed its own gases and elements.", "search": "Each potential relaxed the guest from starts all over the crystal and within 2.8 Å of each vacancy, and shook the lowest forms. Forms with a neighbour of another element in the vacancy, and the guest at that neighbour's site, were also sought. r²SCAN screened the unlike low ones by single points, and relaxed the likeliest. A lower form can be missed, and the guest meets no other defect or guest. Twenty random cases were searched again, harder and from another seed but with the same potentials. They gave no lower interstitial, and one trap that was 0.04 eV lower. ", "definitions": "A solution energy is that of putting one guest atom in the crystal, in the lowest form found, and is positive where that costs energy. It's static unless it has the zero-point energies, of the guest and the gas alone. At a vacancy the guest may take the empty site or lie beside it, and the removed atom joins its own pure element (hexagonal close-packed Ru; hexagonal close-packed Ti), so those energies are lower in a crystal that is poor in that element, and the sites are not for one equilibrium. A binding energy is that gained when an interstitial guest meets a vacancy that is already there. A solubility is the guests per host atom in equilibrium with 1 bar of each named gas, for an ideal gas and guests that don't meet. Above about −2 it only says how far the guest's activity must fall for the solution to be dilute, and any compound that the guest forms with the host would cap it. Values at a temperature count the guest's own harmonic vibrations and its equivalent places, but not the host's vibrations, expansion, melting or changes of phase, which can be worth a decade or two. A relaxation volume is the defect's swelling of the crystal at a fixed shape: the rise in the cell's pressure times its volume, over the bulk modulus for an even scaling of the perfect crystal. A free crystal's can differ much where the crystal is anisotropic or its atoms shift under pressure, and a small one even in sign. The strain energy is roughly what the even swelling would release, and hasn't been taken off.", "known_errors": "We found no sound measurement for this sort of guest and host, so these values are unchecked. In tests, a still finer mesh moved solution and binding energies by up to 0.07 eV (6%) in eight cases, harder datasets at 600 eV by up to 0.04 eV (1%) in six, and a self-consistent density moved five solution energies by up to 0.03 eV (1%). Seventeen metals' vacancies were within 3% of a second program's. The fine mesh's own correction can be 0.6 eV (20 to 60%), so the other methods, which borrow it, aren't wholly independent. The cell's size wasn't tested. Relaxation volumes come from the coarse mesh, and were up to 12% off for five interstitials, and probably about 20% for copper's vacancy, though one doubtful test gave 50%.", "host": {"name": "RuTi", "structure": "CsCl type", "space_group": "Pm-3m (221)", "r²SCAN lattice constants, Å": [3.072, 3.072, 3.072], "r²SCAN bulk modulus, under a uniform stretch with no relaxation, GPa": 229, "supercell": "108 sites, about 13 Å or more from their images", "formation energy, eV per atom": {"r²SCAN": -0.85, "r²SCAN+rVV10": -0.85, "PBEsol": -0.75, "RPBE": -0.74}, "r²SCAN mean Bader charges, e": {"Ru": -1.43, "Ti": 1.43}}, "forms": {"as an interstitial": {"solution energy, eV": {"from diamond": {"static": {"r²SCAN": 1.46, "r²SCAN+rVV10": 1.52, "PBEsol": 1.46, "RPBE": 1.27}}, "from CH₄, leaving H₂": {"static": {"r²SCAN": 2.8, "r²SCAN+rVV10": 2.74, "PBEsol": 2.75, "RPBE": 2.72}, "with zero-point energies": {"r²SCAN": 2.25, "r²SCAN+rVV10": 2.19, "PBEsol": 2.22, "RPBE": 2.19}}}, "agreement": "r²SCAN, r²SCAN+rVV10, PBEsol and RPBE put the static solution energy from diamond from 1.27 to 1.52 eV, a spread of 17% of r²SCAN's value.", "log₁₀ of the solubility in this form": {"under CH₄ and H₂": {"100 °C": {"r²SCAN": -27.2, "r²SCAN+rVV10": -26.4, "PBEsol": -26.7, "RPBE": -26.3}, "400 °C": {"r²SCAN": -12.7, "r²SCAN+rVV10": -12.2, "PBEsol": -12.4, "RPBE": -12.2}, "800 °C": {"r²SCAN": -5.7, "r²SCAN+rVV10": -5.4, "PBEsol": -5.5, "RPBE": -5.4}}}, "r²SCAN's lowest form": {"form": "The guest lies 1.53 Å from the nearest site, which is one of Ru.", "guest's nearest atoms' distances, Å": {"Ru": [1.91, 1.91], "Ti": [2.12, 2.12, 2.12, 2.12]}, "guest's Bader charge, e": -1.48, "guest's Bader volume, Å³": 9.3, "quanta of the guest's vibrations, meV": [59, 59, 116], "relaxation volume, Å³": 10.1, "strain energy of the fixed cell, eV": 0.05, "atoms around the guest (x y z from it, Å)": "Ru 0.00 -1.91 0.00; Ru 0.00 1.91 0.00; Ti -1.50 0.00 1.50; Ti 1.50 0.00 -1.50; Ti -1.50 0.00 -1.50; Ti 1.50 0.00 1.50; Ru -3.07 1.57 0.00; Ru 0.00 1.57 3.07; Ru -3.07 -1.57 0.00; Ru 0.00 -1.57 3.07; Ru 0.00 1.57 -3.07; Ru 3.07 1.57 0.00; Ru 0.00 -1.57 -3.07; Ru 3.07 -1.57 0.00"}}, "at the Ru vacancy": {"lone vacancy's formation energy, eV": {"r²SCAN": 2.87, "r²SCAN+rVV10": 2.99, "PBEsol": 2.7, "RPBE": 2.5}, "solution energy, with the making of the vacancy, eV": {"from diamond": {"static": {"r²SCAN": 3.34, "r²SCAN+rVV10": 3.46, "PBEsol": 3.15, "RPBE": 2.89}}, "from CH₄, leaving H₂": {"static": {"r²SCAN": 4.69, "r²SCAN+rVV10": 4.68, "PBEsol": 4.45, "RPBE": 4.34}, "with zero-point energies": {"r²SCAN": 4.13, "r²SCAN+rVV10": 4.12, "PBEsol": 3.9, "RPBE": 3.8}}}, "binding energy, eV": {"static": {"r²SCAN": 0.99, "r²SCAN+rVV10": 1.06, "PBEsol": 1.0, "RPBE": 0.87}, "with zero-point energies": {"r²SCAN": 1.0, "r²SCAN+rVV10": 1.06, "PBEsol": 1.01, "RPBE": 0.88}}, "agreement": "r²SCAN, r²SCAN+rVV10, PBEsol and RPBE put the static binding energy from 0.87 to 1.06 eV, a spread of 19% of r²SCAN's value.", "log₁₀ of the vacancies per host atom that would trap half of the guests": {"100 °C": {"r²SCAN": -14.1, "r²SCAN+rVV10": -15.0, "PBEsol": -14.3, "RPBE": -12.5}, "400 °C": {"r²SCAN": -8.1, "r²SCAN+rVV10": -8.6, "PBEsol": -8.2, "RPBE": -7.2}, "800 °C": {"r²SCAN": -5.3, "r²SCAN+rVV10": -5.6, "PBEsol": -5.4, "RPBE": -4.7}}, "in r²SCAN": {"form": "The guest lies 1.3 Å from the nearest site, which is one of Ru. Site with no atom of its own within 0.7 Å: Ru (1.3 Å from the guest).", "guest's nearest atoms' distances, Å": {"Ru": [2.05], "Ti": [2.06, 2.06, 2.06, 2.06]}, "guest's Bader charge, e": -1.52, "guest's Bader volume, Å³": 11.9, "quanta of the guest's vibrations, meV": [64, 76, 76], "relaxation volume, Å³": 1.2, "strain energy of the fixed cell, eV": 0.0, "atoms around the guest (x y z from it, Å)": "Ru -2.05 0.00 0.00; Ti -0.15 1.45 1.45; Ti -0.15 -1.45 -1.45; Ti -0.15 -1.45 1.45; Ti -0.15 1.45 -1.45; Ru 1.33 0.00 3.11; Ru 1.33 -3.11 0.00; Ru 1.33 3.11 0.00; Ru 1.33 0.00 -3.11"}}, "at the Ti vacancy": {"lone vacancy's formation energy, eV": {"r²SCAN": 3.86, "r²SCAN+rVV10": 4.02, "PBEsol": 3.63, "RPBE": 3.35}, "solution energy, with the making of the vacancy, eV": {"from diamond": {"static": {"r²SCAN": 4.93, "r²SCAN+rVV10": 5.01, "PBEsol": 4.64, "RPBE": 4.46}}, "from CH₄, leaving H₂": {"static": {"r²SCAN": 6.28, "r²SCAN+rVV10": 6.23, "PBEsol": 5.93, "RPBE": 5.91}, "with zero-point energies": {"r²SCAN": 5.68, "r²SCAN+rVV10": 5.64, "PBEsol": 5.36, "RPBE": 5.34}}}, "binding energy, eV": {"static": {"r²SCAN": 0.39, "r²SCAN+rVV10": 0.53, "PBEsol": 0.44, "RPBE": 0.15}, "with zero-point energies": {"r²SCAN": 0.43, "r²SCAN+rVV10": 0.57, "PBEsol": 0.48, "RPBE": 0.2}}, "agreement": "r²SCAN, r²SCAN+rVV10, PBEsol and RPBE put the static binding energy from 0.15 to 0.53 eV, a spread of 97% of r²SCAN's value.", "log₁₀ of the vacancies per host atom that would trap half of the guests": {"100 °C": {"r²SCAN": -6.5, "r²SCAN+rVV10": -8.5, "PBEsol": -7.3, "RPBE": -3.4}, "400 °C": {"r²SCAN": -4.1, "r²SCAN+rVV10": -5.1, "PBEsol": -4.5, "RPBE": -2.3}, "800 °C": {"r²SCAN": -2.9, "r²SCAN+rVV10": -3.6, "PBEsol": -3.2, "RPBE": -1.9}}, "in r²SCAN": {"form": "The guest lies 1.09 Å from the nearest site, which is one of Ti. Site with no atom of its own within 0.7 Å: Ti (1.1 Å from the guest).", "guest's nearest atoms' distances, Å": {"Ru": [2.12, 2.12, 2.12, 2.12], "Ti": [2.17]}, "guest's Bader charge, e": -0.88, "guest's Bader volume, Å³": 10.4, "quanta of the guest's vibrations, meV": [48, 51, 51], "relaxation volume, Å³": -3.7, "strain energy of the fixed cell, eV": 0.01, "atoms around the guest (x y z from it, Å)": "Ru 1.47 -1.47 -0.42; Ru -1.47 1.47 -0.42; Ru -1.47 -1.47 -0.42; Ru 1.47 1.47 -0.42; Ti 0.00 0.00 -2.17; Ti 0.00 -3.00 1.14; Ti -3.00 0.00 1.14; Ti 3.00 0.00 1.14; Ti 0.00 3.00 1.14; Ru 1.55 1.55 2.66; Ru 1.55 -1.55 2.66; Ru -1.55 1.55 2.66; Ru -1.55 -1.55 2.66"}}}, "run_times": ["a perfect crystal, relaxed in r²SCAN in VASP, 5 runs (2 atoms): 64 to 251 s each on 32 vCPUs (AMD EPYC).", "a perfect crystal, relaxed in PBEsol in VASP, 4 runs (2 atoms): 33 to 151 s each on 32 vCPUs (AMD EPYC, Intel Xeon).", "a perfect crystal, relaxed in RPBE in VASP, 4 runs (2 atoms): 35 to 138 s each on 32 vCPUs (AMD EPYC, Intel Xeon).", "a perfect crystal, relaxed in r²SCAN+rVV10 in VASP, 4 runs (2 atoms): 68 to 262 s each on 32 vCPUs (AMD EPYC, Intel Xeon).", "a reference gas, relaxed in r²SCAN in VASP, with its vibrations, 2 runs (2 to 5 atoms): 197 to 443 s each on 16 vCPUs (AMD EPYC).", "a reference gas, relaxed in PBEsol in VASP, with its vibrations, 2 runs (2 to 5 atoms): 195 to 223 s each on 16 vCPUs (AMD EPYC).", "a reference gas, relaxed in RPBE in VASP, with its vibrations, 2 runs (2 to 5 atoms): 90 to 269 s each on 16 vCPUs (AMD EPYC, Intel Xeon).", "a reference gas, relaxed in r²SCAN+rVV10 in VASP, with its vibrations, 2 runs (2 to 5 atoms): 550 to 2,214 s each on 16 vCPUs (AMD EPYC).", "single points in r²SCAN and r²SCAN+rVV10 in VASP, with Bader charges by critic2, and r²SCAN's levels on the fine mesh, 7 runs (107 to 109 atoms): 3,050 to 9,261 s each on 32 vCPUs (AMD EPYC, Intel Xeon).", "a PBEsol single point in VASP, on the coarse mesh, 7 runs (107 to 109 atoms): 1,042 to 1,597 s each on 16 vCPUs (AMD EPYC, Intel Xeon).", "a RPBE single point in VASP, on the coarse mesh, 7 runs (107 to 109 atoms): 997 to 1,552 s each on 16 vCPUs (AMD EPYC, Intel Xeon).", "a search for forms and paths with the learned potential PET-OMat-S 1.0, which only proposes structures (109 atoms): 584 s on 8 vCPUs (AMD EPYC).", "a search for forms and paths with the learned potential PET-MAD-S 1.6, which only proposes structures (109 atoms): 525 s on 8 vCPUs (AMD EPYC).", "the choice of the next runs, with any further paths from the learned potential PET-OMat-S 1.0, 3 runs: 2 to 3 s each on 4 vCPUs (AMD EPYC, Intel Xeon).", "a r²SCAN single point in VASP, to screen a proposed structure, 15 runs (107 to 109 atoms): 817 to 2,516 s each on 16 vCPUs (AMD EPYC, Intel Xeon).", "a r²SCAN relaxation in VASP, with the guest's force constants, 3 runs (108 to 109 atoms): 2,192 to 5,075 s each on 32 vCPUs (AMD EPYC).", "a r²SCAN search for a saddle in VASP, with the guest's force constants and a descent to its ends (109 atoms): 3,911 s on 32 vCPUs (AMD EPYC).", "PBEsol single points in VASP, with and without spin, 4 runs (108 to 109 atoms): 2,199 to 2,573 s each on 16 vCPUs (AMD EPYC, Intel Xeon).", "a search for single sites' forms with the learned potential PET-MAD-S 1.6, which only proposes structures, 2 runs (107 atoms): 263 to 412 s each on 4 vCPUs (AMD EPYC).", "a search for single sites' forms with the learned potential PET-OMat-S 1.0, which only proposes structures, 2 runs (107 atoms): 197 to 323 s each on 4 vCPUs (AMD EPYC).", "a r²SCAN relaxation in VASP, 2 runs (107 atoms): 891 to 994 s each on 32 vCPUs (Intel Xeon).", "a search for the guest's forms at a vacancy with the learned potential PET-OMat-S 1.0, which only proposes structures, 4 runs (108 atoms): 89 to 134 s each on 8 vCPUs (AMD EPYC, Intel Xeon).", "a search for the guest's forms at a vacancy with the learned potential PET-MAD-S 1.6, which only proposes structures, 2 runs (108 atoms): 177 to 205 s each on 8 vCPUs (AMD EPYC)."]}